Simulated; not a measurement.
{"formula": "Li6IrO6", "space_group": "R-3", "property": "magnetic ground state among collinear orders", "method": {"name": "r²SCAN", "program": "dft", "known_error": "On insulators without a U in our tests, it told rightly whether a magnet has a net moment or is an antiferromagnet in 124 of 135, missed measured ordered moments by 0.4 μB on average, and gave an order to 9 of 22 that really have none. Its competing phases and elements may have used any of our builds. Put on one zero, their energies agreed within 0.13 meV per atom in nine of ten, but about one magnetic run in fifty ended in another state."}, "notes": ["The moments are spins alone, and a site's is that within a sphere whose radius is about 0.4 of its atom's shortest bond. That holds only a third to three quarters of a 4d or 5d ion's spin.", "The values with spin–orbit coupling rest on a further run, with no atom moved and the spins started along c. All the others leave it out.", "With spin–orbit coupling a gap in r²SCAN is usually too narrow, so it needn't be nearer the real one than the gap without.", "The magnetic orders were compared without spin–orbit coupling, which is strong on Ir, and can change which is lowest."], "caution": "Some of these results are doubtful; see the notes after them.", "structure": {"cell": {"a": 7.778, "c": 6.895}, "sites": [["Li", "18f", 0.0383, 0.2639, 0.6771], ["Ir", "3a", 0, 0, 0], ["O", "18f", 0.0554, 0.2243, 0.1642]], "relaxed_in": "r²SCAN", "starting_structure": "a guess, made by putting other elements into another crystal's structure, and relaxing or resizing it with learned potentials"}, "values": {"magnetic_order": "antiferromagnetic", "kind_of_order_is_decided_in_this_method": true, "net_moment_μB_per_formula_unit": 0.0, "site_moments_μB": {"Ir": [1.19, -1.19], "O": [0.17, -0.17]}, "with_spin_orbit": {"sizes_of_spin_moments_μB": {"Ir": 1.12, "O": 0.16}}, "without_it_on_the_same_k_points": {"sizes_of_spin_moments_μB": {"Ir": 1.19, "O": 0.17}}, "list_of_orders": [{"order": "the ground state's order (spins opposed in all of the Ir–Ir pairs at 5.04 Å)", "energy_meV_per_magnetic_atom": -23}, {"order": "spins opposed in 2/3 of the Ir–Ir pairs at 5.04 Å", "energy_meV_per_magnetic_atom": -18.9}, {"order": "spins opposed in half of the Ir–Ir pairs at 5.04 Å", "energy_meV_per_magnetic_atom": -17.1}, {"order": "spins opposed in 1/3 of the Ir–Ir pairs at 5.04 Å", "energy_meV_per_magnetic_atom": -11.7}, {"order": "parallel spins", "energy_meV_per_magnetic_atom": 0}]}, "ground_state": {"method": "r²SCAN", "program": "dft", "energy_above_hull_meV_per_atom": 0}, "notes_on_the_results": {"notes": ["By their coarse meshes of k-points, the list's energies can be several meV off.", "Spins are opposed in all of the Ir–Ir pairs at 5.04 Å and in none at 6.43 Å. The spins form alternating (001) layers, 2.3 Å apart.", "This is the lowest state found from six collinear starts. The list's distances and energies, per Ir, are from rougher runs with fewer k-points, on the structure relaxed from parallel spins. With the full k-points, and relaxed only where that promised a gain, this state lies 23 meV per Ir below parallel spins. Relaxing this order promised next to no gain, so its structure is the one to which the parallel start relaxed. The list leaves out the state without moments, which lies at +684.", "Without a U, the gap in r²SCAN of a compound with moments on an open d shell can be several times too narrow."]}}